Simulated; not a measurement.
{"material": "P4/mmm MnPt(001) on Amm2 BaTiO₃(100)", "family": "metals on semiconductors and insulators", "design": {"substrate": "BaTiO3 Amm2", "film": "MnPt", "fit": 1}, "method": "One abrupt interface between two stoichiometric slabs in vacuum, at 0 K, with the film strained to the substrate. Indices are on the axes of each space group's standard setting. Each crystal was relaxed beforehand in r²SCAN+rVV10 in VASP. The learned potential PET-MAD ranked its faces and endings, and with D3 chose the arrangement, and but for magnetic metals and some other magnets set the film's thinning and inner displacements and each slab's far face, which DFT holds as they are. r²SCAN+rVV10 in our DFT code (PAW, 480 eV, dipole correction) relaxed up to 6 Å on each side of the interface, and the same atoms of each slab alone, for up to three pairs of endings. The values are those of the pair with the highest work of separation less the cost of its two cuts, which is the potential's less what the bare slabs gain in DFT. Band edges are those of the unstrained bulk crystals in HSE06, plus any spin–orbit shift from r²SCAN in VASP, lined up by the atoms' potentials in each slab's middle, and followed to the interface along any field there.", "check_against_measurements": {"summary": "The barriers were compared with published measurements on 249 pairs, whatever face was measured and with a pair's two barriers related by its measured gap, and were 0.45 eV off for electrons and 0.53 for holes (root mean square), with the largest misses on wide gaps. Their differences between two substrates under one metal beat predicting none, though for electrons only narrowly without the gaps of over 5 eV, but those between two metals on one substrate didn't: they were 0.44 eV off against 0.38, though 70% of those measured at 0.2 eV or more had the right sign. The works were compared with those of 62 pairs, mostly from liquid drops on ceramics or glass and then raised by 28% (the median by which the solid metals' calculated surface energies exceed their liquids' measured surface tensions), and were 0.76 J/m² too high on average, most of all on nitrides, SiC and diamond, and their differences were worse than predicting none (1.04 against 0.54 J/m²). The dipole is unchecked. Where two metals' barriers were calculated to differ by 0.65 eV or more, the measured difference was typically a third of that, so a ranking of metals is the calculation's, and may not hold in real contacts. The 25 electron barriers that were calculated at 0.6 eV or less, with 1.5 eV or more for holes, were 0.5 eV too low on average. About a fifth of the library was added after this comparison: most of its magnets, ordered alloys and semimetals, every crystal of over 24 atoms, and those with Pr, Nd or a noble gas. Eleven electron barriers with those metals, seven of them Cr's, were then 0.77 eV off, or 0.43 without Cr on BN, which was 2.2 eV too low. Three more were stopped unfinished.", "properties": {"electron barrier": {"bar": "missed, with an error in a change of substrate of 0.63 eV, against a bar of 0.40 and 1.31 for predicting no change", "least_change_taken_as_resolved": "0.65 eV"}, "hole barrier": {"bar": "missed, with an error in a change of substrate of 0.80 eV, against a bar of 0.40 and 1.71 for predicting no change", "least_change_taken_as_resolved": "0.8 eV"}}, "failed": {"a barrier's change between two metals on one substrate": "an error of 0.44 eV, against a bar of 0.40 and 0.38 for predicting no change", "work of separation": "an error in a change of 1.04 J/m², against a bar of 0.45 and 0.54 for predicting no change"}}, "known_limit": "Against measurements of liquid metals on crystals with a gap, this method's works of separation did worse than predicting no change. They are those of ideal, clean faces, and can be many times the measured ones, above all on diamond, SiC and nitrides.", "warnings": ["r²SCAN often makes a magnetic metal's moments too large, as it may MnPt's.", "Nothing tests how far the two crystals would react in time, or whether this interface could be grown. Other faces, endings or oxygen contents can give very different values."], "caution": "Some of these results are doubtful; see the notes after them.", "substrate": {"formula": "BaTiO3", "space_group": "Amm2", "lattice_lengths_A": [3.972, 5.668, 5.683], "face": "(100)", "cells_in_the_ending": 1, "outer_planes_before_relaxing": "TiO₂, BaO at 2.0 Å", "on_the_relaxed_bare_face": "each element's outermost atom lies at a depth of 0.0 Å for O, 0.1 Å for Ti and 1.9 Å for Ba", "hse06_gap_eV": 3.52, "r2scan_rvv10_gap_without_spin_orbit_coupling_eV": 2.44, "spin_orbit_coupling_included": true, "bare_ionisation_energy_eV": 7.5, "bare_electron_affinity_eV": 3.99}, "film": {"formula": "MnPt", "space_group": "P4/mmm", "lattice_lengths_A": [2.826, 2.826, 3.649], "face": "(001)", "cells_in_the_ending": 1, "outer_planes_before_relaxing": "Mn₂, Pt₂ at 1.8 Å", "on_the_relaxed_bare_face": "each element's outermost atom lies at a depth of 0.0 Å for Mn and 1.8 Å for Pt", "note": "The lattice lengths are the unstrained crystal's, and the bare levels the strained film's.", "bare_work_function_eV": 4.45}, "fit": "1 cell of MnPt(001) on 1 of BaTiO₃(100), with [1-10] along [011], in 16.1 Å² and 41 atoms; the film is strained by +0.6% and +0.3% in the plane and −0.5% along its normal", "values": {"electron_barrier_eV": 0.35, "hole_barrier_eV": 3.17, "work_of_separation_J_per_m2": 2.47, "shortest_distance_across_A": 1.96, "interface_dipole_eV": 0.11}, "standard_errors": {"electron_barrier_eV": 0.2, "hole_barrier_eV": 0.2, "interface_dipole_eV": 0.2}, "definitions": {"electron_barrier_eV": "The substrate's conduction edge less the Fermi level.", "hole_barrier_eV": "The Fermi level less the substrate's valence edge.", "work_of_separation_J_per_m2": "The energy to part the interface into two relaxed slabs, with the film still strained.", "shortest_distance_across_A": "The shortest distance between an atom of the substrate and one of the film.", "interface_dipole_eV": "How far joining raises the film's levels against the substrate's, from where a common vacuum level puts them.", "standard_errors": "Rough allowances for tied endings, a field in a slab, charge in r²SCAN's bands or a semimetal's gap on the k-mesh. They aren't statistical, and leave out the method's own error."}, "search": ["the learned potential PET-MAD, with D3's dispersion, relaxed 32 placings of 4 pairs of endings, and has a work of separation of 4.83 J/m² for this one", "BaTiO₃ ends, before relaxing and in one cell of its face, in TiO₂, BaO at 2.0 Å", "MnPt ends, before relaxing and in one cell of its face, in Mn₂, Pt₂ at 1.8 Å", "the potential has no spin, and was given V in place of Mn", "in the search, magnetic MnPt kept its bulk's structure throughout"], "other_endings": [], "bonding": "shortest distance across 1.96 Å (Mn–O, the film's atom first); contacts within 1.17 times their covalent radii and 0.7 Å of both atoms' shortest: Mn–O 12.4 per nm² at 1.96–1.99 Å", "magnetism": ["bulk MnPt is antiferromagnetic, with 4.0 µB on Mn, which came lowest from 6 collinear starts in VASP's r²SCAN before it was relaxed, by 72 meV for each magnetic atom; longer and non-collinear orders weren't tried, and the real crystal's may differ", "in our DFT code's spheres, which differ from VASP's, its magnetic atoms nearest the interface have 3.4 to 3.5 µB on Mn, against 4.2 µB on Mn at the bare face; inside the slab they have 4.0 µB on Mn", "MnPt's cells are counted as magnetic ones, and its slab's moments needn't cancel", "with spins started as in the bulk, the joined cell has 0.8 µB, and its parts 0.0"], "moments_of_the_structures_atoms_bohr_magnetons": [0.0, 0.0, 0.0, -0.0, -0.0, 0.0, 0.0, 0.0, -0.0, -0.0, 0.0, 0.0, 0.01, -0.0, -0.0, 0.0, -0.0, 0.09, -0.0, -0.01, 0.0, -0.01, 0.33, -0.02, -0.0, 0.0, -0.0, 4.03, -4.03, 0.0, -0.0, 4.05, -4.05, -0.0, -0.0, 4.03, -4.02, 0.02, 0.02, 3.48, -3.45], "structure": {"cell_A": [[4.013, 0.0, 0.0], [0.011, 4.013, 0.0], [0.0, 0.0, 46.08]], "symbols": "Ba O Ti O O Ba O Ti O O Ba O Ti O O Ba O Ti O O Ba O Ti O O Pt Pt Mn Mn Pt Pt Mn Mn Pt Pt Mn Mn Pt Pt Mn Mn", "substrate_atoms": 25, "positions_from_the_learned_potential_A": [[0.02, 4.01, 6.86], [2.07, 2.06, 6.81], [1.98, 1.97, 8.71], [2.05, 0.07, 8.72], [0.07, 2.05, 8.72], [0.01, 0.0, 10.76], [2.07, 2.06, 10.75], [1.97, 1.97, 12.72], [2.06, 0.08, 12.72], [0.09, 2.06, 12.72], [0.01, 0.01, 14.7], [2.07, 2.06, 14.7], [1.97, 1.97, 16.69], [2.06, 0.08, 16.69], [0.09, 2.06, 16.69], [0.01, 0.01, 18.68], [2.07, 2.06, 18.68], [1.97, 1.96, 20.64], [2.06, 0.09, 20.67], [0.09, 2.06, 20.67], [0.02, 0.02, 22.63], [2.06, 2.06, 22.63], [2.05, 2.04, 24.62], [2.04, 0.04, 24.68], [0.04, 2.04, 24.68], [0.03, 0.04, 39.27], [2.05, 2.04, 39.27], [0.04, 2.04, 37.45], [2.04, 0.04, 37.45], [0.03, 0.04, 35.64], [2.05, 2.04, 35.64], [0.04, 2.04, 33.82], [2.04, 0.04, 33.82], [0.03, 0.04, 32.0], [2.05, 2.04, 32.0], [0.04, 2.04, 30.19], [2.04, 0.04, 30.19], [0.03, 0.04, 28.37], [2.05, 2.04, 28.37], [0.04, 2.04, 26.56], [2.04, 0.04, 26.56]], "relaxed_positions_A": [[0.02, 4.01, 6.86], [2.07, 2.06, 6.81], [1.98, 1.97, 8.71], [2.05, 0.07, 8.72], [0.07, 2.05, 8.72], [0.01, 0.0, 10.76], [2.07, 2.06, 10.75], [1.97, 1.97, 12.72], [2.06, 0.08, 12.72], [0.09, 2.06, 12.72], [0.01, 0.01, 14.7], [2.07, 2.06, 14.7], [1.97, 1.97, 16.69], [2.06, 0.08, 16.69], [0.09, 2.06, 16.69], [0.01, 0.01, 18.68], [2.07, 2.06, 18.68], [1.99, 2.0, 20.64], [2.05, 0.07, 20.67], [0.08, 2.05, 20.68], [0.02, 0.03, 22.63], [2.06, 2.05, 22.65], [2.04, 2.04, 24.56], [2.05, 0.04, 24.66], [0.05, 2.04, 24.71], [0.04, 0.03, 39.33], [2.05, 2.04, 39.33], [0.04, 2.04, 37.52], [2.04, 0.03, 37.52], [0.04, 0.03, 35.7], [2.05, 2.04, 35.7], [0.04, 2.04, 33.88], [2.04, 0.03, 33.88], [0.04, 0.03, 32.07], [2.05, 2.04, 32.07], [0.04, 2.04, 30.26], [2.04, 0.03, 30.26], [0.04, 0.03, 28.44], [2.05, 2.04, 28.4], [0.04, 2.04, 26.68], [2.04, 0.03, 26.65]], "largest_force_eV_per_A": 0.046}, "notes_on_the_results": {"warnings": ["The Fermi level has reached r²SCAN's own conduction band, whose carriers hold it back, so the barriers are less sure. The edges are read just behind the relaxed atoms."]}, "run_times": ["structure search with the learned potential PET-MAD and D3 (41 atoms): 131 s on 16 vCPUs (AMD EPYC).", "r²SCAN+rVV10 potentials and edges of a bulk crystal in our DFT code (5 atoms): 17 s on 16 vCPUs (Intel Xeon).", "HSE06 band edges of a bulk crystal in our DFT code (5 atoms): 19 s on 16 vCPUs (Intel Xeon).", "r²SCAN+rVV10 relaxation of a slab in our DFT code, 3 runs (16 to 41 atoms): 19 to 508 s each on 16 vCPUs (AMD EPYC).", "r²SCAN+rVV10 single point of a slab in our DFT code, 3 runs (16 to 41 atoms): 16 to 172 s each on 16 vCPUs (AMD EPYC, Intel Xeon)."]}